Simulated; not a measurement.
{"formula": "Ba2Au6Si3", "space_group": "P-62m", "property": "Bader charges", "method": {"name": "r²SCAN, with Bader's analysis of the density", "program": "our DFT code", "known_error": "In our tests on over 100 crystals, our DFT code's and VASP's mean charges of an element differed by 0.01 e in the median, and by about 0.3 e at most, in perchlorates, where our DFT code's match a calculation with all the electrons."}, "notes": ["Sites are numbered by element in the order of the structure's list, and are given only where an element's atoms differ by 0.05 e or more.", "A Bader charge is not an oxidation state: in a salt it's usually smaller, and in an alloy it also counts how the atoms share the space.", "Our own script averages the atoms' charges, and gives any maximum of the density on a bond between two like atoms of a non-metal or metalloid to those atoms.", "Electrons between the atoms, as in an electride, count as an atom's unless the density has a maximum there.", "The values leave out spin–orbit coupling."], "values": {"mean_charges_e": {"Ba": 1.34, "Au": -0.68, "Si": 0.47}, "charges_of_unlike_sites_e": {"Au1": -0.63, "Au2": -0.73}, "mean_basin_volumes_Å3": {"Ba": 23.9, "Au": 24.9, "Si": 15.8}}, "structure": {"cell": {"a": 7.857, "c": 4.573}, "sites": [["Ba", "2c", "1/3", "2/3", 0], ["Au", "3f", 0.2081, 0, 0], ["Au", "3g", 0.6658, 0, 0.5], ["Si", "3g", 0.3332, 0, 0.5]], "relaxed_in": "r²SCAN", "starting_structure": "a guess, made by putting other elements into a known structure and scaling its cell"}, "ground_state": {"method": "r²SCAN", "program": "our DFT code", "energy_above_hull_meV_per_atom": 76, "magnetic_order": "none"}, "run_times": {"this_property": ["Our DFT code, r²SCAN single point with Bader charges (11 atoms, 539 k-points): 39 s on 4 vCPUs (AMD EPYC)."]}}